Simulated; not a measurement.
{"series": "Pairs of La on a site of Ca with a defect between the sites in fluorite-type CaF2, at the charge 0", "what_changes": "the partner", "about": "These values are gathered from the members' own records, and the series may have further members that aren't given here. A pair of members is compared in the methods that have both. The methods disagree on it if two put it in opposite orders, each by more than any stated margin, and it's otherwise too close to tell if one is within that margin. Signs are counted likewise. A percentage is null where the mean size is within the margin. Agreement between methods doesn't show that they're right.", "quantities": [{"quantity": "the relaxation volume, in Å³", "methods_and_checks": ["Plane-wave PAW DFT, from supercells' stresses, with each method on its own lattice. Against measurements, and as a share of their mean size, HSE06 missed the volumes of 12 dopants in Si, Ge, GaAs and diamond by 20% on average, the pressure shifts of 16 levels in Si, Ge, GaAs and InP by 19%, and the traceless dipoles of 6 defects in Si and diamond by 26%, with every clear sign right. Most of those levels' shifts are largely the band's own. No other host was checked, and so no oxide or nitride."], "members": [{"member": "an interstitial F", "HSE06": 14.2, "DD-r²SCAN": 14.0, "r²SCAN": 14.3}, {"member": "an interstitial H", "HSE06": 12.9, "DD-r²SCAN": 13.2, "r²SCAN": 13.2}], "agreement": {"margin": 0.7, "all methods": {"on_each_member's_sign": {"agree": 2, "disagree": 0}, "on_each_pair's_order": {"agree": 1, "disagree": 0}}, "DD-r²SCAN against HSE06": {"on_each_member's_sign": {"agree": 2, "disagree": 0}, "on_each_pair's_order": {"agree": 1, "disagree": 0}, "mean_difference": 0.05, "mean_absolute_difference_as_percent_of_the_mean_size": 1.8, "mean_absolute_difference_in_changes_between_members_as_percent_of_their_mean_size": 38.5}, "r²SCAN against HSE06": {"on_each_member's_sign": {"agree": 2, "disagree": 0}, "on_each_pair's_order": {"agree": 1, "disagree": 0}, "mean_difference": 0.2, "mean_absolute_difference_as_percent_of_the_mean_size": 1.5, "mean_absolute_difference_in_changes_between_members_as_percent_of_their_mean_size": 15.4}}}]}